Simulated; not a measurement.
{"property": "ideal tensile strength", "host": "BeTe", "host_structure": "zinc-blende", "load": "tension along [1 1 1]", "series": ["Ideal strengths of zinc-blende BeTe", "The ideal strength of zinc-blende crystals in tension along [1 1 1]"], "definition": "The crystal is stretched along [1 1 1], which is z, with its atoms and the other five stresses relaxed. The x axis is along [1 -1 0]. The ideal strength is the first peak of the true stress against the engineering strain, along a path that keeps the cell's periodicity and the symmetry that the load leaves. It is an upper bound for a crystal with no defects, and real ones usually fail far below it.", "method": "r²SCAN, PBEsol and RPBE each relaxed the crystal and followed its own path, in VASP 6.6.1 (a patched build), in a cell of 2 atoms with 5,832 k-points and Gaussian smearing of 0.1 eV. All values are from plane waves to 600 eV and the PAW datasets Be and Te (but Te_GW in HSE06). Stresses were corrected for the basis's Pulay stress. An optimiser of ours relaxed whatever the load's symmetry leaves free, until what was left should change the stress by about 1% or 0.02 GPa, though a point, even the peak, can be some 6% high where the crystal is about to give way. The highest point was then nudged, within that symmetry, and relaxed again more tightly. A fall of under 2% or 0.03 GPa isn't counted as a peak. The peak is the highest calculated point, so its strain can be off by half a step, and its stress can be about 2% low. HSE06 is a single point at r²SCAN's peak, on 125 k-points. Its stress is the slope of its energy along that path, with r²SCAN's change to the finer mesh added, so it only estimates its own peak. The runs had no spin. r²SCAN's path was tested near its highest stress, and further back if it was unstable there. The test took the phonons by finite displacements (Phonopy), at the 16 wavevectors of a supercell of 32 atoms with 54 k-points, and long waves in every direction from the elastic constants under that stress. It misses instabilities at other wavevectors, and any that has healed by that strain. Wavevectors are in the conventional cell's reciprocal vectors. Gaps are those on the k-mesh. There is no spin–orbit coupling, zero-point motion or temperature.", "known_errors": "On the cases calculated so far, the main method missed its check against published measurements, most of them taken from abstracts or at second hand: the limit in tension should be at least the strength of the best whiskers, nanowires and sheets, and was 2.4 times that at the median of 31 axes. But it was over 10% below in 5, mostly fcc metals along [1 1 0], whose measurements are themselves doubtful. Over all, the order was right in 84% of the pairs whose measurements differ by over 30%. In a sample of cases, a finer k-mesh with less smearing moved most peaks by under 1%, but several metals' by up to 7%. Where a curve pauses, the mesh can also decide whether that pause counts as the first peak, and so change the value severalfold. Single points in a second code, our DFT code, on the same structures gave most peak stresses within 2%, and all over 1 GPa within 6%. Where PBEsol's peak was estimated in the same way as HSE06's, as a test, it missed that functional's own by 1% at the median, but by over 10% in a few cases.", "peak_stress_GPa": {"r2SCAN": 9.76, "PBEsol": 11.0, "RPBE": 8.49, "HSE06": 10.3}, "agreement": "The methods span 2.51 GPa, or 25% of their mean size.", "strain_at_the_peak_percent": {"r2SCAN": 12.5, "PBEsol": 15.0, "RPBE": 12.5}, "how_the_path_ends": {"r2SCAN, PBEsol and RPBE": "The stress passes through a smooth peak."}, "earlier_instability": "In r²SCAN no tested phonon or long wave is clearly unstable at a strain of 12.5%, where the stress is 100% of its highest.", "peak_stress_over_modulus_under_this_load_r2SCAN": 0.081, "unstrained_crystal": {"space_group": "F-43m (216)", "conventional_cell_to_which_the_indices_refer": {"r2SCAN": {"a_ang": 5.663}, "PBEsol": {"a_ang": 5.612}, "RPBE": {"a_ang": 5.72}}, "modulus_under_this_load_from_the_elastic_constants_r2SCAN_GPa": 121, "the_same_from_a_parabola_through_the_path's_first_three_points_r2SCAN_GPa": 121, "structure_r2SCAN": {"cell_ang": [[-2.002, -1.156, 3.269], [2.002, -1.156, 3.269], [0.0, 2.312, 3.269]], "atoms_ang": ["Be 0.000 0.000 0.000", "Te 0.000 0.000 2.452"]}}, "path_r2SCAN": {"columns": ["strain_percent", "stress_GPa", "energy_meV_per_atom", "volume_change_percent", "strain_along_x_percent", "strain_along_y_percent", "the_Be–Te_bond_that_stretches_most_ang", "gap_eV"], "rows": ["0.0 | 0.0 | 0.0 | 0.0 | 0.0 | 0.0 | 2.452 | 2.38", "1.0 | 1.19 | 0.8 | 0.7 | -0.2 | -0.2 | 2.469 | 2.36", "2.5 | 2.88 | 5.2 | 1.7 | -0.4 | -0.4 | 2.495 | 2.32", "5.0 | 5.44 | 19.8 | 3.5 | -0.7 | -0.7 | 2.545 | 2.24", "7.5 | 7.56 | 42.6 | 5.5 | -1.0 | -1.0 | 2.605 | 2.17", "10.0 | 9.08 | 71.6 | 7.5 | -1.2 | -1.2 | 2.679 | 2.14", "12.5 | 9.76 | 104.4 | 9.7 | -1.3 | -1.3 | 2.773 | 2.17", "15.0 | 9.55 | 137.8 | 12.0 | -1.3 | -1.3 | 2.885 | 2.17"]}, "tests_of_stability_r2SCAN": {"columns": ["strain_percent", "lowest_phonon", "stiffness_of_the_softest_long_wave_GPa"], "rows": ["12.5 | 2.22 THz at q = (0, 0.5, -0.5) | 9.2"]}, "path_PBEsol_strain_percent_and_stress_GPa": "0.0 0.0; 1.0 1.17; 2.5 2.84; 5.0 5.41; 7.5 7.64; 10.0 9.42; 12.5 10.6; 15.0 11.0; 16.2 10.9; 17.5 10.6", "path_RPBE_strain_percent_and_stress_GPa": "0.0 0.0; 1.0 1.07; 2.5 2.6; 5.0 4.87; 7.5 6.73; 10.0 8.01; 12.5 8.49; 13.8 8.42; 15.0 8.11", "at_the_highest_stress_r2SCAN": {"space_group": "R3m (160)", "stresses_xx_yy_zz_yz_xz_xy_GPa_tension_positive": [0.0, 0.0, 9.76, 0.0, 0.0, 0.0], "bonds_in_the_cell_with_their_lengths_unstrained_and_here_ang": ["1 Be–Te: 2.45 to 2.77", "3 Be–Te: 2.45 to 2.46"], "structure": {"cell_ang": [[-1.977, -1.141, 3.678], [1.977, -1.141, 3.678], [0.0, 2.282, 3.678]], "atoms_ang": ["Be 0.000 0.000 -0.007", "Te 0.000 0.000 2.766"]}}, "gaps_there_on_HSE06's_mesh_eV": {"HSE06": 2.61, "r2SCAN": 2.27}, "run_times": ["r²SCAN relaxation of the crystal, in VASP (2 atoms): 111 s on 16 vCPUs (AMD EPYC).", "r²SCAN relaxations along the path, in VASP (2 atoms): 604 s on 16 vCPUs (AMD EPYC).", "HSE06 single point at the peak, in VASP (2 atoms): 123 s on 32 vCPUs (AMD EPYC).", "r²SCAN single point at the peak, in VASP (2 atoms): 22 s on 16 vCPUs (AMD EPYC).", "r²SCAN phonons and stiffness of the unstrained crystal, in VASP (32 atoms): 1,080 s on 32 vCPUs (AMD EPYC).", "r²SCAN phonons and stiffness of the strained crystal, in VASP (32 atoms): 1,599 s on 32 vCPUs (AMD EPYC).", "PBEsol relaxation of the crystal, in VASP (2 atoms): 20 s on 16 vCPUs (Intel Xeon).", "PBEsol relaxations along the path, in VASP (2 atoms): 383 s on 16 vCPUs (Intel Xeon).", "RPBE relaxation of the crystal, in VASP (2 atoms): 37 s on 16 vCPUs (AMD EPYC).", "RPBE relaxations along the path, in VASP (2 atoms): 210 s on 16 vCPUs (AMD EPYC)."]}